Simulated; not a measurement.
{"reaction": "TaH3Cp2 + CH3SH → TaH2(CH3S)Cp2 + H2", "what": "Protolysis in the gas: the CH3S of CH3SH takes the place of H on Ta, and that leaves with its H.", "abbreviations": {"Cp": "cyclopentadienyl, C5H5"}, "about": "One reaction of two uncharged molecules in the gas. The first is a precursor for atomic layer or chemical vapour deposition, a fragment of one or the product of its earlier exchanges, and the other a co-reactant, etchant, by-product or radical that it may meet. Such reactions run where doses overlap, and are only analogues of those on a surface. The reaction was listed by rule, so the same pair may react faster in another way, and its molecules may never have been made. Each is taken as a monomer, though some, such as BH3 and many of Al's, dimerise. Formulas show which atoms are joined, and no multiple bonds.", "method": {"program": "PySCF 2.15.1, in Gaussian basis sets with density fitting. Elements beyond Kr have scalar-relativistic core potentials, and lighter ones no relativity.", "search": "The learned potential OrbMol-v2 searched each molecule's shapes, conformers and spins. It sought the path from random guesses with the bonds half made, and by drawing the free molecules together, and followed each saddle down on both sides. Isomers of one complex are taken to interconvert freely.", "structures": "The lowest few forms of each molecule and the lowest path's saddles were relaxed in ωB97X-D3(BJ), in def2-TZVP with def2-SVP on C and H. So were that path's intermediates, and the reactants' complex and the deepest one where the potential binds them by over 34 kJ/mol, in one whole spin. That functional also gave the harmonic vibrations (by finite differences), the dipoles, the Mayer bond orders and the Hirshfeld charges, whose free atoms are spherical, spin-restricted Hartree–Fock ones.", "energies": "Single points on those structures in def2-TZVPD, with no counterpoise correction. ωB97M-V is the main method, and each molecule has the spin that is lowest in it. Open shells are unrestricted, and so is a singlet saddle, pair's complex or molecule with a partly filled d shell, where ωB97X-D3(BJ) finds that lower. Those states were tested for stability only in that functional, from which the others start. The d⁰ molecules of Cr, Ru and Os were tested too, unless a doubt says otherwise, but are taken as open shells only where all four functionals prefer that by 8 kJ/mol or more, since exact exchange favours it. Other singlet molecules are restricted and untested. r²SCAN has no exact exchange, and usually puts barriers too low. Spin–orbit coupling is left out, but for the levels of free O, OH and halogen atoms, which are from separate first-order PBE0 runs in our DFT code.", "thermal_terms": "Ideal gases at 1 bar, of rigid rotors with unscaled harmonic vibrations, each in one conformer. The entropy of modes under about 100 cm⁻¹ is damped by Grimme's formula. All the methods share these terms.", "rates": "Transition-state theory from the free reactants over each saddle, with Eckart's tunnelling. That is in series with their meeting, as hard spheres 5 Å across, and with the products' parting, by detailed balance with such a meeting (or for a single product, with its falling apart at kT/h). They're forward rates, in the limit of high pressure, with any complex in a steady state. An error of 10 kJ/mol changes one eightfold at 300 °C. The shared entropies' error can be tenfold too, and isn't in the spread."}, "known_errors": ["Against measurements on small molecules, ωB97M-V missed three of our five marks. Its reaction enthalpies are off by 7 kJ/mol on average (8%) in 27 cases with no transition metal, which passed, and by 20 (24%) in 14 with one, which missed. Its 16 rates of abstraction are off threefold on average, which passed. Its 12 other rates are off twentyfold, and their changes between like cases by 106%, which missed. The worst are its only two of transition metals: Ti(NMe2)4 with NH3 is ten million times too slow, for no known reason, and Fe(CO)4 with H2, which changes spin, 20,000 times too fast. Its 20 activation energies are off by 7 kJ/mol (42%), which missed. In that order CCSD(T), which lacks that Ti case, is off by 6%, 16%, elevenfold, eightfold and 21%. Four more cases have no calculated rate. Nearly all the rates are of silanes and germanes, and none is of Mo, W, Ru, Rh or Ir, nor of an exchange between centres, a silylation, an addition to an oxo or a transfer of O.", "In 47 random cases with a rate, most of them small, a separate search from other random starts gave one over ten times higher in 1 (2%), by 300,000 times, and over ten times lower in 2.", "DFT refines only the potential's lowest saddle for a stage, unless that fails. "], "molecules": {"TaH3Cp2": {"spin": "singlet", "reacting_bonds": ["Ta–H 1.77 Å, order 0.92"], "charges_e": ["Ta +0.25"], "dipole_D": 2.84, "symmetry_number": 2}, "CH3SH": {"spin": "singlet", "reacting_bonds": ["H–S 1.34 Å, order 0.98"], "dipole_D": 1.59, "symmetry_number": 1}, "TaH2(CH3S)Cp2": {"spin": "singlet", "reacting_bonds": ["Ta–S 2.48 Å, order 1.06"], "charges_e": ["Ta +0.33"], "dipole_D": 4.84, "symmetry_number": 1}, "H2": {"spin": "singlet", "reacting_bonds": ["H–H 0.76 Å, order 1.00"], "dipole_D": 0.0, "symmetry_number": 2}}, "reaction_enthalpy_at_298_K_kJ_mol": {"ωB97M-V": -43.9, "PW6B95-D3(BJ)": -53.8, "PBE0-D3(BJ)": -48.9, "r²SCAN-D4": -50.9, "range": "9.9 kJ/mol, 20% of their mean size", "signs": "agree"}, "of_which_zero_point_kJ_mol": -8.3, "reaction_entropy_at_298_K_J_mol_K": -51.1, "ωB97M-V_reaction_free_energy_at_1_bar_kJ_mol": {"100 °C": -24.4, "200 °C": -19.1, "300 °C": -14.0, "400 °C": -9.0}, "paths": [{"whole_spin": "singlet", "tries": 208, "path": "The lowest found. A lower one may exist.", "stages": [{"saddle_between": "the reactants' complex and the products' complex, by descents in DFT", "imaginary_mode_cm-1": "339i", "enthalpy_over_the_free_reactants_at_298_K_kJ_mol": {"ωB97M-V": 128.1, "PW6B95-D3(BJ)": 106.4, "PBE0-D3(BJ)": 111.7, "r²SCAN-D4": 106.4, "range": "21.7 kJ/mol, 19% of their mean size", "signs": "agree"}, "of_which_zero_point_kJ_mol": 2.2, "entropy_at_298_K_J_mol_K": -165.4, "parting": ["Ta–H 1.94 Å, order 0.43", "H–S 1.73 Å, order 0.30"], "forming": ["Ta–S 2.82 Å, order 0.62", "H–H 0.89 Å, order 0.47"], "other_bonds_between_the_two": ["Ta–H 2.07 Å, order 0.22"], "charge_on_the_first_reactants_atoms_e": 0.19, "structure_Å": "Ta 0.00 0.00 0.00; C -1.81 1.20 1.18; H -2.58 1.73 0.62; C -1.88 -0.16 1.59; H -2.70 -0.85 1.37; C -0.70 -0.46 2.31; H -0.43 -1.41 2.76; C 0.09 0.73 2.37; H 1.05 0.83 2.87; C -0.63 1.75 1.71; H -0.30 2.78 1.59; C -0.30 -1.58 -1.86; H -0.42 -1.14 -2.84; C -1.35 -1.87 -0.94; H -2.41 -1.71 -1.12; C -0.77 -2.43 0.21; H -1.30 -2.77 1.10; C 0.64 -2.40 0.06; H 1.37 -2.74 0.79; C 0.92 -1.92 -1.24; H 1.90 -1.79 -1.67; H 0.61 1.85 0.01; H 1.67 0.09 0.52; H -0.93 0.92 -1.18; C 3.26 0.73 -1.60; H 3.53 -0.31 -1.36; H 3.94 1.09 -2.39; H 3.41 1.34 -0.70; S 1.55 0.86 -2.18; H 0.93 1.67 -0.79"}]}], "rates": {"°C": [100, 200, 300, 400], "log10_rate_constant_cm3_per_molecule_and_s": {"ωB97M-V": [-33.0, -29.0, -26.4, -24.6], "PW6B95-D3(BJ)": [-29.9, -26.6, -24.4, -22.9], "PBE0-D3(BJ)": [-30.7, -27.2, -24.9, -23.3], "r²SCAN-D4": [-29.9, -26.6, -24.5, -22.9], "range": [3.1, 2.4, 2.0, 1.7]}, "ωB97M-V_log10_chance_per_collision": [-23.5, -19.6, -17.1, -15.2], "ωB97M-V_limited_at_300_°C_by": "a saddle", "ωB97M-V_tunnelling_factor_at_the_highest_saddle": [1.1, 1.0, 1.0, 1.0]}, "run_times": ["search over shapes, conformers and spins, with the learned potential OrbMol-v2, 3 runs (2 to 24 atoms): 12 to 188 s each on 4 vCPUs (AMD EPYC, Intel Xeon).", "ωB97X-D3(BJ) relaxations and vibrations, and single points in four functionals, in PySCF (24 atoms): 2,384 s on 8 vCPUs (AMD EPYC).", "ωB97X-D3(BJ) relaxations and vibrations, and single points in four functionals, in PySCF, 2 runs (2 to 6 atoms): 8 to 39 s each on 4 vCPUs (AMD EPYC).", "search over shapes, conformers and spins, with the learned potential OrbMol-v2 (28 atoms): 203 s on 16 vCPUs (AMD EPYC).", "ωB97X-D3(BJ) relaxations and vibrations, and single points in four functionals, in PySCF (28 atoms): 5,539 s on 16 vCPUs (Intel Xeon).", "search for a reaction's path, with the learned potential OrbMol-v2, 2 runs (30 atoms): 1,170 to 1,172 s each on 16 vCPUs (Intel Xeon).", "ωB97X-D3(BJ) saddle search and vibrations, and single points in four functionals, in PySCF (30 atoms): 8,094 s on 16 vCPUs (Intel Xeon)."]}